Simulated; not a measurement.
{"formula": "Ce6CdSi2S14", "space_group": "P3", "property": "band gap", "method": {"name": "HSE06, without phonons or spin–orbit coupling", "program": "dft", "known_error": "We have no test on such magnets, and in our tests on 44 magnetic insulators of 3d metals HSE06 missed the measured gap by 0.7 eV on average."}, "notes": ["The least direct gap is taken within one spin.", "The remaining notes are on the crystal's structure and ground state.", "r²SCAN leaves the 4f electron of trivalent Ce at the Fermi level, which can make an insulator a metal. A partly filled 4f shell has several states in r²SCAN, and a calculation can end in one that is up to 0.1 eV per atom above the lowest.", "r²SCAN can choose the wrong magnetic order, or give one to a crystal that really has none."], "caution": "The crystal's structure or ground state is in some doubt; see the notes after the results.", "values": {"band_gap_eV": 2.69, "gap_type": "indirect", "valence_top_at": "M", "conduction_bottom_at": "K", "least_direct_gap_eV": 2.75, "least_direct_gap_at": "M"}, "structure": {"cell": {"a": 10.311, "c": 5.761}, "sites": [["Ce", "3d", 0.1238, 0.3578, 0], ["Ce", "3d", 0.3579, 0.2335, 0.4945], ["Cd", "1a", 0, 0, 0.7583], ["Si", "1b", "1/3", "2/3", 0.4137], ["Si", "1c", "2/3", "1/3", 0.9063], ["S", "1b", "1/3", "2/3", 0.778], ["S", "1c", "2/3", "1/3", 0.2712], ["S", "3d", 0.0878, 0.2537, 0.5188], ["S", "3d", 0.1153, 0.5905, 0.272], ["S", "3d", 0.2527, 0.1675, 0.0067], ["S", "3d", 0.5248, 0.115, 0.7662]], "relaxed_in": "r²SCAN", "starting_structure": "a guess, made by putting other elements into another crystal's structure, and relaxing or resizing it with learned potentials"}, "ground_state": {"method": "r²SCAN", "program": "dft", "energy_above_hull_meV_per_atom": 0, "band_gap_eV": 0.84, "magnetic_order": "ferromagnetic", "kind_of_order_is_decided_in_this_method": false}, "notes_on_the_results": {"notes": ["At their nearest, the two edges' k-points lie 0.20 Å⁻¹ apart.", "Both edges belong to the majority spin.", "The remaining notes are on the crystal's structure and ground state.", "The magnetic order is undecided, since the lowest states are too close to rank with confidence."]}, "run_times": {"this_property": ["HSE06 single point with band energies (23 atoms, 16 k-points, bands at 2 k-points, spin-polarised): 72 min on 16 vCPUs (Intel Xeon)."]}}